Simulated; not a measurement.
{"formula": "Y3AgSiSe7", "space_group": "P6_3", "property": "orbital make-up of the electronic states", "method": {"name": "r²SCAN, with Löwdin's projections of the states", "program": "our DFT code", "known_error": "In our tests on 61 crystals, our DFT code and VASP agreed within 0.05 eV on a centre and 1 point on a share nine times in ten, but another choice of orbitals often changes a share by 10 to 60% of itself, and typically moves a centre by 0.1 eV, or by 0.3 for an early metal's d and 0.7 for a metal's p."}, "notes": ["Our DFT code projects the states on free atoms' orbitals, made orthogonal by Löwdin's method, and our own script averages over energy, so counts and shares are approximate.", "A shell's centre is the mean energy of the middle 80% of its filled states, over all its element's atoms, and its marks are the means around their 10% and 90% points. Its count includes its share of the bonds, so a formally empty shell has one too.", "Energies are from the valence-band top, and states are counted down to −12 eV, or −17 for Y 4d, Si 3p and Se 4p. A shell may have gaps between its marks, so its centre is a mean and needn't be a level. Weight in a distant band can pull a mark far out, and the centre too.", "The shares of the highest filled and the lowest empty state are means over any states that are degenerate with them. Those within 0.3 eV can differ, since a flatter band nearby can outweigh that state.", "The rest of the states lies in shells that aren't named, such as most elements' outer s, or in no orbital, as between the atoms. Most metals' empty p shells aren't projected on, so their neighbours' counts and shares take in part of that weight.", "The d shell of Y is wide enough to take in part of the neighbours' states, so its weight in the filled states can be too high.", "These states are calculated without spin–orbit coupling, which would split Se 4p.", "The remaining notes are on the crystal's structure and ground state.", "r²SCAN puts Cu's and Ag's filled d levels too high, so such a compound's gap is typically 0.6 to 1.1 eV too narrow, and can close."], "structure": {"cell": {"a": 10.473, "c": 5.973}, "sites": [["Ag", "2a", 0, 0, 0], ["Y", "6c", 0.1333, 0.359, 0.0729], ["Si", "2b", "1/3", "2/3", 0.6674], ["Se", "2b", "1/3", "2/3", 0.2905], ["Se", "6c", 0.1049, 0.2746, 0.543], ["Se", "6c", 0.1044, 0.5813, 0.8213]], "relaxed_in": "r²SCAN", "starting_structure": "a guess, made by putting other elements into another crystal's structure, and relaxing or resizing it with learned potentials"}, "values": {"filled_shells": {"Ag 4d": {"electrons_per_atom": 9.7, "centre_eV": -3.99, "lower_mark_eV": -4.8, "upper_mark_eV": -1.8}, "Y 4d": {"electrons_per_atom": 1.7, "centre_eV": null, "lower_mark_eV": null, "upper_mark_eV": -0.8}, "Si 3p": {"electrons_per_atom": 2.3, "centre_eV": null, "lower_mark_eV": null, "upper_mark_eV": -2.3}, "Se 4p": {"electrons_per_atom": 4.7, "centre_eV": -2.42, "lower_mark_eV": -4.8, "upper_mark_eV": -0.7}}, "shares_within_0.3_eV_of_the_valence_band_top_percent": {"Se 4p": 81, "Y 4d": 8, "Ag 4d": 7, "Si 3p": 1, "the rest": 3}, "shares_within_0.3_eV_of_the_conduction_band_bottom_percent": {"Y 4d": 81, "Se 4p": 6, "Si 3p": 2, "the rest": 11}, "shares_of_the_highest_filled_state_percent": {"Se 4p": 83, "Ag 4d": 8, "Y 4d": 5, "Si 3p": 1, "the rest": 3}, "shares_of_the_lowest_empty_state_percent": {"Y 4d": 82, "Se 4p": 4, "Si 3p": 3, "the rest": 11}}, "ground_state": {"method": "r²SCAN", "program": "our DFT code", "energy_above_hull_meV_per_atom": 27, "magnetic_order": "none"}, "notes_on_the_results": {"notes": ["Part of Y 4d lies far down, among the s bands, which pull its lower mark down to −10.8 eV, and can pull its centre too, which comes out at −3.07 eV, so neither is given as a value.", "Part of Si 3p lies far down, among the s bands, which pull its lower mark down to −12.9 eV, and can pull its centre too, which comes out at −6.20 eV, so neither is given as a value."]}, "run_times": {"this_property": ["Our DFT code, r²SCAN single point with density of states (24 atoms, 45 k-points, 360-point k-mesh for the density of states): 78 s on 16 vCPUs (AMD EPYC)."]}}